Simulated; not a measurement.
{"material": "R-3m RbTmS₂(10-14) on R-3m Ba₃V₂O₈(01-12)", "family": "junctions of semiconductors and insulators", "design": {"substrate": "Ba3V2O8", "film": "RbTmS2", "fit": 1}, "method": "One abrupt interface between two stoichiometric slabs in vacuum, at 0 K, with the film strained to the substrate. Indices are on the axes of each space group's standard setting. Each crystal was relaxed beforehand in r²SCAN+rVV10 in VASP. The learned potential PET-MAD ranked its faces and endings, and with D3 chose the arrangement, and but for magnetic metals and some other magnets set the film's thinning and inner displacements and each slab's far face, which DFT holds as they are. r²SCAN+rVV10 in our DFT code (PAW, 480 eV, dipole correction) relaxed up to 6 Å on each side of the interface, and the same atoms of each slab alone, for up to three pairs of endings. The values are those of the pair with the highest work of separation less the cost of its two cuts, which is the potential's less what the bare slabs gain in DFT. Band edges are those of the unstrained bulk crystals in HSE06, plus any spin–orbit shift from r²SCAN in VASP, lined up by the atoms' potentials in each slab's middle, and followed to the interface along any field there.", "check_against_measurements": {"summary": "The valence offsets were compared with published measurements on 103 pairs, whatever face was measured, and the conduction offsets on 40, many of them derived from measured gaps. They were 0.91 and 0.93 eV off (root mean square). Half of the valence offsets were within 0.38 eV, but 19 missed by over 1 eV, and the worst by 3.9 eV. Sorted afterwards, those with a face that is said to be made neutral by a partly filled plane, or with a warning of a field, did no better than predicting no change, and those with a gap of over 6 eV were about 1.2 eV off. The work and the dipole are unchecked. About a fifth of the library was added after this comparison: most of its magnets, ordered alloys and semimetals, every crystal of over 24 atoms, and those with Pr, Nd or a noble gas.", "properties": {"valence offset": {"bar": "missed, with a mean error in a change of 0.92 eV, against a bar of 0.35 and 1.76 for predicting no change", "least_change_taken_as_resolved": "0.95 eV"}, "conduction offset": {"bar": "missed, with a mean error in a change of 0.70 eV, against a bar of 0.35 and 1.42 for predicting no change", "least_change_taken_as_resolved": "0.95 eV"}}}, "known_limit": "Where our DFT code holds a lanthanide's 4f shell in the core, it uses pslibrary's PAW files with an added f projector. That projector was set by agreement with VASP, so a repeat in VASP isn't wholly independent. Our DFT code often warns that a k-mesh, which is shifted off Γ, lacks the crystal's symmetry. For 107 bulk crystals with that warning, the HSE06 gaps were within 0.1 eV of VASP's. Its effect on the slabs is untested.", "warnings": ["The 4f electrons of Tm are held in the core, as for a trivalent atom, by pslibrary's PAW files with an added f projector that was set by agreement with VASP.", "Nothing tests how far the two crystals would react in time, or whether this interface could be grown. Other faces, endings or oxygen contents can give very different values."], "caution": "Some of these results are doubtful; see the notes after them.", "substrate": {"formula": "Ba3V2O8", "space_group": "R-3m", "lattice_lengths_A": [5.751, 5.751, 21.286], "face": "(01-12)", "cells_in_the_ending": 1, "outer_planes_before_relaxing": "BaO, O at 0.5 Å, V at 1.2 Å, BaO₄ at 2.1 Å", "on_the_relaxed_bare_face": "each element's outermost atom lies at a depth of 0.0 Å for O, 0.6 Å for Ba and 1.3 Å for V", "hse06_gap_eV": 5.34, "r2scan_rvv10_gap_without_spin_orbit_coupling_eV": 4.16, "spin_orbit_coupling_included": true, "bare_ionisation_energy_eV": 6.83, "bare_electron_affinity_eV": 1.49}, "film": {"formula": "RbTmS2", "space_group": "R-3m", "lattice_lengths_A": [3.982, 3.982, 22.815], "face": "(10-14)", "cells_in_the_ending": 1, "outer_planes_before_relaxing": "RbTmS, S at 0.5 Å, RbTmS at 3.1 Å", "on_the_relaxed_bare_face": "each element's outermost atom lies at a depth of 0.0 Å for Rb, 0.2 Å for S and 0.7 Å for Tm", "note": "The lattice lengths are the unstrained crystal's, and the bare levels the strained film's.", "hse06_gap_eV": 3.18, "r2scan_rvv10_gap_without_spin_orbit_coupling_eV": 2.65, "spin_orbit_coupling_included": true, "bare_ionisation_energy_eV": 4.9, "bare_electron_affinity_eV": 1.71}, "fit": "4 cells of RbTmS₂(10-14) on 3 of Ba₃V₂O₈(01-12), with [1-210] along [01-1-1], in 135.1 Å² and 268 atoms; the film is strained by −1.6% and −2.9% in the plane and +1.2% along its normal", "values": {"valence_offset_eV": 2.97, "conduction_offset_eV": 0.81, "work_of_separation_J_per_m2": 0.69, "shortest_distance_across_A": 2.27, "interface_dipole_eV": 1.03, "alignment": "staggered (type II), with the lower conduction edge in Ba₃V₂O₈ and the higher valence edge in RbTmS₂"}, "standard_errors": {}, "definitions": {"valence_offset_eV": "The film's valence edge less the substrate's.", "conduction_offset_eV": "The film's conduction edge less the substrate's.", "work_of_separation_J_per_m2": "The energy to part the interface into two relaxed slabs, with the film still strained.", "shortest_distance_across_A": "The shortest distance between an atom of the substrate and one of the film.", "interface_dipole_eV": "How far joining raises the film's levels against the substrate's, from where a common vacuum level puts them."}, "search": ["the learned potential PET-MAD, with D3's dispersion, relaxed 32 placings, and has a work of separation of 0.76 J/m² for this one", "Ba₃V₂O₈ ends, before relaxing and in one cell of its face, in BaO, O at 0.5 Å, V at 1.2 Å, BaO₄ at 2.1 Å", "RbTmS₂ ends, before relaxing and in one cell of its face, in RbTmS, S at 0.5 Å, RbTmS at 3.1 Å", "the potential has no spin, and was given Y in place of Tm"], "other_endings": [], "bonding": "shortest distance across 2.27 Å (Tm–O, the film's atom first); contacts within 1.17 times their covalent radii and 0.7 Å of both atoms' shortest: Tm–O 3.0 per nm² at 2.27–2.31 Å, Rb–O 2.2 per nm² at 2.75–3.12 Å, S–Ba 4.4 per nm² at 3.02–3.46 Å, Rb–Ba 1.5 per nm² at 3.30–3.76 Å", "structure": {"cell_A": [[0.0, 7.834, 0.0], [-17.252, 0.0, 0.0], [0.0, 0.0, 51.84]], "symbols": "O Ba O V O O Ba O O V O Ba O O Ba O V O O Ba O O V O Ba O O Ba O V O O Ba O O V O Ba O O Ba O V O O Ba O O V O Ba O O Ba O V O O Ba O O V O Ba O O Ba O V O O Ba O O V O Ba O O Ba O V O O Ba O O V O Ba O O Ba O V O O Ba O O V O Ba O O Ba O V O O Ba O O V O Ba O O Ba O V O O Ba O O V O Ba O O Ba O V O O Ba O O V O Ba O O Ba O V O O Ba O O V O Ba O S Rb Tm S S Rb Tm S S Rb Tm S S Rb Tm S S Rb Tm S S Rb Tm S S Rb Tm S S Rb Tm S S Rb Tm S S Rb Tm S S Rb Tm S S Rb Tm S S Rb Tm S S Rb Tm S S Rb Tm S S Rb Tm S S Rb Tm S S Rb Tm S S Rb Tm S S Rb Tm S S Rb Tm S S Rb Tm S S Rb Tm S S Rb Tm S S Rb Tm S S Rb Tm S S Rb Tm S S Rb Tm S", "substrate_atoms": 156, "positions_from_the_learned_potential_A": [[-11.51, 6.18, 6.54], [-8.63, 5.49, 7.11], [-11.53, 1.03, 7.35], [-11.51, 7.28, 7.83], [-10.04, 3.85, 8.64], [-7.21, 3.85, 8.64], [-8.62, 1.53, 8.87], [-7.2, 7.01, 8.8], [-10.05, 7.02, 8.78], [-11.5, 3.64, 9.52], [-5.75, 2.11, 10.27], [-8.62, 5.39, 10.62], [-11.5, 4.82, 10.76], [-8.63, 0.28, 11.19], [-11.5, 7.56, 11.35], [-8.62, 3.01, 11.69], [-8.63, 1.48, 12.42], [-7.23, 5.93, 13.11], [-10.03, 5.93, 13.11], [-11.5, 3.61, 13.25], [-10.03, 1.3, 13.4], [-7.23, 1.3, 13.4], [-8.63, 5.74, 14.09], [-8.63, 4.2, 14.81], [-5.75, 7.49, 15.1], [-8.63, 6.95, 15.31], [-11.5, 2.38, 15.71], [-8.63, 1.84, 15.92], [-11.5, 5.14, 16.21], [-11.5, 3.59, 16.93], [-10.1, 0.2, 17.62], [-7.15, 0.2, 17.62], [-8.63, 5.72, 17.76], [-7.15, 3.41, 17.91], [-10.1, 3.41, 17.91], [-11.5, 0.02, 18.6], [-5.69, 6.32, 19.33], [-8.63, 1.77, 19.58], [-11.57, 1.2, 19.86], [-8.67, 4.47, 20.18], [-11.51, 3.96, 20.38], [-8.48, 7.19, 20.5], [-8.6, 5.73, 21.34], [-7.14, 2.32, 22.01], [-9.95, 2.1, 22.19], [-11.62, 7.77, 22.31], [-10.08, 5.62, 22.2], [-7.18, 5.48, 22.26], [-8.44, 1.93, 23.05], [-8.14, 0.35, 23.55], [-5.93, 4.03, 23.98], [-8.4, 3.06, 24.32], [-5.76, 6.18, 6.54], [-2.88, 5.49, 7.11], [-5.78, 1.03, 7.35], [-5.76, 7.28, 7.83], [-4.29, 3.85, 8.64], [-1.46, 3.85, 8.64], [-2.87, 1.53, 8.87], [-1.45, 7.01, 8.8], [-4.3, 7.02, 8.78], [-5.75, 3.64, 9.52], [-17.25, 2.11, 10.27], [-2.87, 5.39, 10.62], [-5.75, 4.82, 10.76], [-2.88, 0.28, 11.19], [-5.75, 7.56, 11.35], [-2.87, 3.01, 11.69], [-2.88, 1.48, 12.42], [-1.48, 5.93, 13.11], [-4.27, 5.93, 13.11], [-5.75, 3.61, 13.25], [-4.27, 1.3, 13.4], [-1.48, 1.3, 13.4], [-2.88, 5.74, 14.09], [-2.88, 4.2, 14.81], [-0.0, 7.49, 15.1], [-2.88, 6.95, 15.31], [-5.75, 2.38, 15.71], [-2.88, 1.84, 15.92], [-5.75, 5.14, 16.21], [-5.75, 3.59, 16.93], [-4.35, 0.2, 17.62], [-1.4, 0.2, 17.62], [-2.88, 5.72, 17.76], [-1.4, 3.41, 17.91], [-4.35, 3.41, 17.91], [-5.75, 0.02, 18.6], [-17.25, 6.32, 19.34], [-2.94, 1.74, 19.65], [-5.7, 1.23, 19.81], [-2.83, 4.48, 20.23], [-5.75, 3.95, 20.36], [-2.77, 7.23, 20.84], [-2.87, 5.65, 21.49], [-1.59, 1.91, 22.8], [-4.25, 2.22, 22.16], [-5.79, 7.76, 22.15], [-4.33, 5.46, 22.32], [-1.41, 5.39, 22.37], [-3.2, 1.96, 23.46], [-3.77, 0.52, 24.23], [-0.35, 3.81, 24.11], [-3.4, 3.32, 24.49], [-0.01, 6.18, 6.54], [-14.38, 5.49, 7.11], [-0.03, 1.03, 7.35], [-0.01, 7.28, 7.83], [-15.79, 3.85, 8.64], [-12.96, 3.85, 8.64], [-14.37, 1.53, 8.87], [-12.95, 7.01, 8.8], [-15.8, 7.02, 8.78], [-17.25, 3.64, 9.52], [-11.5, 2.11, 10.27], [-14.38, 5.39, 10.62], [-0.0, 4.82, 10.76], [-14.38, 0.28, 11.19], [-17.25, 7.56, 11.35], [-14.38, 3.01, 11.69], [-14.38, 1.48, 12.42], [-12.98, 5.93, 13.11], [-15.78, 5.93, 13.11], [0.0, 3.61, 13.25], [-15.78, 1.3, 13.4], [-12.98, 1.3, 13.4], [-14.38, 5.74, 14.09], [-14.38, 4.2, 14.81], [-11.5, 7.49, 15.1], [-14.38, 6.95, 15.31], [0.0, 2.38, 15.71], [-14.38, 1.84, 15.92], [-17.25, 5.14, 16.21], [0.0, 3.59, 16.93], [-15.85, 0.2, 17.62], [-12.9, 0.2, 17.62], [-14.38, 5.72, 17.76], [-12.9, 3.41, 17.91], [-15.85, 3.41, 17.91], [0.0, 0.02, 18.6], [-11.56, 6.3, 19.28], [-14.31, 1.72, 19.67], [-17.23, 1.22, 19.87], [-14.5, 4.47, 20.27], [-0.02, 3.97, 20.33], [-14.57, 7.21, 21.01], [-14.44, 5.59, 21.59], [-13.22, 2.16, 22.27], [-15.71, 1.86, 23.58], [-17.24, 7.64, 22.1], [-15.86, 5.3, 22.52], [-12.93, 5.4, 22.33], [-14.0, 2.0, 23.79], [-13.31, 0.55, 24.47], [-11.01, 3.92, 23.89], [-13.48, 3.34, 24.74], [-16.08, 5.79, 45.17], [-9.99, 3.83, 45.3], [-14.36, 3.83, 44.67], [-12.46, 5.79, 44.65], [-14.33, 3.83, 42.02], [-8.2, 5.8, 41.92], [-12.43, 5.79, 41.87], [-10.61, 7.75, 41.62], [-12.57, 5.77, 39.1], [-15.02, 3.86, 38.84], [-10.71, 3.86, 38.83], [-8.85, 5.86, 38.57], [-10.84, 3.81, 36.12], [-13.29, 5.81, 35.85], [-8.98, 5.82, 35.85], [-15.75, 7.82, 35.58], [-9.1, 5.77, 33.13], [-11.56, 3.86, 32.86], [-15.87, 3.86, 32.86], [-14.02, 5.86, 32.6], [-16.02, 3.89, 30.23], [-9.86, 5.86, 29.63], [-14.16, 5.88, 29.85], [-12.32, 7.79, 29.54], [-14.45, 5.89, 27.14], [-16.51, 7.82, 25.79], [-12.62, 0.02, 26.62], [-10.88, 5.82, 26.3], [-7.45, 5.79, 45.17], [-1.36, 3.83, 45.3], [-5.73, 3.83, 44.67], [-3.83, 5.79, 44.65], [-5.7, 3.83, 42.02], [-16.82, 5.8, 41.92], [-3.81, 5.79, 41.87], [-1.99, 7.75, 41.62], [-3.94, 5.77, 39.1], [-6.4, 3.86, 38.84], [-2.08, 3.86, 38.83], [-0.23, 5.86, 38.57], [-2.21, 3.81, 36.12], [-4.67, 5.81, 35.85], [-0.35, 5.82, 35.85], [-7.12, 7.82, 35.58], [-0.48, 5.77, 33.13], [-2.93, 3.86, 32.86], [-7.25, 3.86, 32.86], [-5.39, 5.86, 32.6], [-7.35, 3.88, 30.08], [-1.19, 5.93, 29.68], [-5.51, 5.84, 29.69], [-3.69, 7.78, 29.39], [-5.52, 5.77, 26.79], [-8.18, 0.01, 26.26], [-3.64, 7.81, 26.45], [-1.79, 5.82, 26.24], [-16.08, 1.88, 45.17], [-9.99, 7.75, 45.3], [-14.36, 7.75, 44.67], [-12.46, 1.88, 44.65], [-14.33, 7.75, 42.02], [-8.2, 1.88, 41.92], [-12.43, 1.88, 41.87], [-10.61, 3.84, 41.62], [-12.57, 1.85, 39.1], [-15.02, 7.77, 38.84], [-10.71, 7.78, 38.83], [-8.85, 1.94, 38.57], [-10.84, 7.73, 36.12], [-13.29, 1.9, 35.85], [-8.98, 1.9, 35.85], [-15.75, 3.9, 35.58], [-9.1, 1.85, 33.13], [-11.56, 7.77, 32.86], [-15.87, 7.78, 32.86], [-14.02, 1.94, 32.6], [-16.02, 7.79, 30.18], [-9.87, 1.9, 29.71], [-14.16, 1.88, 29.89], [-12.34, 3.89, 29.61], [-14.53, 1.85, 27.29], [-16.76, 3.92, 27.36], [-12.75, 3.83, 26.88], [-10.81, 1.97, 26.51], [-7.45, 1.88, 45.17], [-1.36, 7.75, 45.3], [-5.73, 7.75, 44.67], [-3.83, 1.88, 44.65], [-5.7, 7.75, 42.02], [-16.82, 1.88, 41.92], [-3.81, 1.88, 41.87], [-1.99, 3.84, 41.62], [-3.94, 1.85, 39.1], [-6.4, 7.77, 38.84], [-2.08, 7.78, 38.83], [-0.23, 1.94, 38.57], [-2.21, 7.73, 36.12], [-4.67, 1.9, 35.85], [-0.35, 1.9, 35.85], [-7.12, 3.9, 35.58], [-0.48, 1.85, 33.13], [-2.93, 7.77, 32.86], [-7.25, 7.78, 32.86], [-5.39, 1.94, 32.6], [-7.36, 7.79, 30.03], [-1.2, 1.85, 29.85], [-5.5, 1.9, 29.69], [-3.63, 3.89, 29.54], [-5.55, 1.97, 26.9], [-8.27, 3.88, 26.93], [-3.51, 3.8, 26.77], [-1.69, 1.84, 26.63]], "relaxed_positions_A": [[-11.51, 6.18, 6.54], [-8.63, 5.49, 7.11], [-11.53, 1.03, 7.35], [-11.51, 7.28, 7.83], [-10.04, 3.85, 8.64], [-7.21, 3.85, 8.64], [-8.62, 1.53, 8.87], [-7.2, 7.01, 8.8], [-10.05, 7.02, 8.78], [-11.5, 3.64, 9.52], [-5.75, 2.11, 10.27], [-8.62, 5.39, 10.62], [-11.5, 4.82, 10.76], [-8.63, 0.28, 11.19], [-11.5, 7.56, 11.35], [-8.62, 3.01, 11.69], [-8.63, 1.48, 12.42], [-7.23, 5.93, 13.11], [-10.03, 5.93, 13.11], [-11.5, 3.61, 13.25], [-10.03, 1.3, 13.4], [-7.23, 1.3, 13.4], [-8.63, 5.74, 14.09], [-8.63, 4.2, 14.81], [-5.75, 7.49, 15.1], [-8.63, 6.95, 15.31], [-11.5, 2.38, 15.71], [-8.63, 1.84, 15.92], [-11.5, 5.14, 16.21], [-11.5, 3.59, 16.93], [-10.1, 0.2, 17.62], [-7.15, 0.2, 17.62], [-8.63, 5.72, 17.76], [-7.15, 3.41, 17.91], [-10.1, 3.41, 17.91], [-11.5, 0.02, 18.6], [-5.69, 6.31, 19.3], [-8.63, 1.77, 19.59], [-11.56, 1.18, 19.86], [-8.65, 4.45, 20.16], [-11.52, 3.97, 20.4], [-8.49, 7.17, 20.44], [-8.6, 5.72, 21.31], [-7.15, 2.32, 21.99], [-9.95, 2.16, 22.13], [-11.56, 7.79, 22.41], [-10.08, 5.62, 22.15], [-7.18, 5.5, 22.24], [-8.47, 1.95, 23.01], [-8.24, 0.36, 23.51], [-5.95, 4.06, 24.01], [-8.41, 3.07, 24.29], [-5.76, 6.18, 6.54], [-2.88, 5.49, 7.11], [-5.78, 1.03, 7.35], [-5.76, 7.28, 7.83], [-4.29, 3.85, 8.64], [-1.46, 3.85, 8.64], [-2.87, 1.53, 8.87], [-1.45, 7.01, 8.8], [-4.3, 7.02, 8.78], [-5.75, 3.64, 9.52], [-17.25, 2.11, 10.27], [-2.87, 5.39, 10.62], [-5.75, 4.82, 10.76], [-2.88, 0.28, 11.19], [-5.75, 7.56, 11.35], [-2.87, 3.01, 11.69], [-2.88, 1.48, 12.42], [-1.48, 5.93, 13.11], [-4.27, 5.93, 13.11], [-5.75, 3.61, 13.25], [-4.27, 1.3, 13.4], [-1.48, 1.3, 13.4], [-2.88, 5.74, 14.09], [-2.88, 4.2, 14.81], [0.0, 7.49, 15.1], [-2.88, 6.95, 15.31], [-5.75, 2.38, 15.71], [-2.88, 1.84, 15.92], [-5.75, 5.14, 16.21], [-5.75, 3.59, 16.93], [-4.35, 0.2, 17.62], [-1.4, 0.2, 17.62], [-2.88, 5.72, 17.76], [-1.4, 3.41, 17.91], [-4.35, 3.41, 17.91], [-5.75, 0.02, 18.6], [-17.26, 6.31, 19.31], [-2.93, 1.74, 19.69], [-5.7, 1.22, 19.82], [-2.83, 4.47, 20.22], [-5.74, 3.95, 20.38], [-2.78, 7.21, 20.78], [-2.87, 5.65, 21.46], [-1.62, 1.95, 22.73], [-4.27, 2.24, 22.13], [-5.79, 7.77, 22.19], [-4.34, 5.47, 22.3], [-1.41, 5.4, 22.34], [-3.21, 1.99, 23.43], [-3.78, 0.56, 24.21], [-0.4, 3.82, 24.12], [-3.41, 3.37, 24.44], [-0.01, 6.18, 6.54], [-14.38, 5.49, 7.11], [-0.03, 1.03, 7.35], [-0.01, 7.28, 7.83], [-15.79, 3.85, 8.64], [-12.96, 3.85, 8.64], [-14.37, 1.53, 8.87], [-12.95, 7.01, 8.8], [-15.8, 7.02, 8.78], [-17.25, 3.64, 9.52], [-11.5, 2.11, 10.27], [-14.38, 5.39, 10.62], [0.0, 4.82, 10.76], [-14.38, 0.28, 11.19], [-17.25, 7.56, 11.35], [-14.38, 3.01, 11.69], [-14.38, 1.48, 12.42], [-12.98, 5.93, 13.11], [-15.78, 5.93, 13.11], [0.0, 3.61, 13.25], [-15.78, 1.3, 13.4], [-12.98, 1.3, 13.4], [-14.38, 5.74, 14.09], [-14.38, 4.2, 14.81], [-11.5, 7.49, 15.1], [-14.38, 6.95, 15.31], [0.0, 2.38, 15.71], [-14.38, 1.84, 15.92], [-17.25, 5.14, 16.21], [0.0, 3.59, 16.93], [-15.85, 0.2, 17.62], [-12.9, 0.2, 17.62], [-14.38, 5.72, 17.76], [-12.9, 3.41, 17.91], [-15.85, 3.41, 17.91], [0.0, 0.02, 18.6], [-11.55, 6.29, 19.24], [-14.3, 1.72, 19.7], [-17.23, 1.22, 19.87], [-14.49, 4.46, 20.26], [-0.01, 3.98, 20.37], [-14.6, 7.21, 20.94], [-14.44, 5.61, 21.56], [-13.18, 2.19, 22.24], [-15.72, 1.9, 23.46], [-17.24, 7.68, 22.13], [-15.86, 5.31, 22.5], [-12.93, 5.44, 22.31], [-14.01, 2.04, 23.74], [-13.35, 0.6, 24.44], [-11.05, 3.94, 23.87], [-13.52, 3.38, 24.68], [-16.04, 5.85, 44.98], [-9.95, 3.89, 45.11], [-14.32, 3.89, 44.48], [-12.42, 5.85, 44.46], [-14.29, 3.89, 41.83], [-8.16, 5.85, 41.73], [-12.4, 5.85, 41.68], [-10.58, 7.81, 41.43], [-12.53, 5.83, 38.91], [-14.99, 3.91, 38.65], [-10.67, 3.92, 38.64], [-8.82, 5.92, 38.38], [-10.8, 3.87, 35.93], [-13.26, 5.87, 35.66], [-8.94, 5.87, 35.66], [-15.71, 7.87, 35.39], [-9.07, 5.83, 32.94], [-11.53, 3.91, 32.67], [-15.84, 3.92, 32.67], [-13.98, 5.92, 32.4], [-15.96, 3.94, 30.09], [-9.86, 5.92, 29.56], [-14.16, 5.93, 29.73], [-12.35, 7.85, 29.37], [-14.44, 5.94, 27.04], [-16.55, 7.87, 25.82], [-12.67, 0.09, 26.58], [-10.95, 5.91, 26.16], [-7.42, 5.85, 44.98], [-1.33, 3.89, 45.11], [-5.7, 3.89, 44.48], [-3.8, 5.85, 44.46], [-5.67, 3.89, 41.83], [-16.79, 5.85, 41.73], [-3.77, 5.85, 41.68], [-1.95, 7.81, 41.43], [-3.91, 5.83, 38.91], [-6.36, 3.91, 38.65], [-2.05, 3.92, 38.64], [-0.19, 5.92, 38.38], [-2.17, 3.87, 35.93], [-4.63, 5.87, 35.66], [-0.32, 5.87, 35.66], [-7.09, 7.87, 35.39], [-0.44, 5.83, 32.94], [-2.9, 3.91, 32.67], [-7.21, 3.92, 32.67], [-5.36, 5.92, 32.4], [-7.3, 3.94, 29.93], [-1.19, 5.98, 29.63], [-5.49, 5.9, 29.62], [-3.72, 7.84, 29.23], [-5.5, 5.83, 26.66], [-8.2, 0.09, 26.25], [-3.66, 7.87, 26.41], [-1.85, 5.87, 26.17], [-16.04, 1.93, 44.98], [-9.95, 7.81, 45.11], [-14.32, 7.81, 44.48], [-12.42, 1.93, 44.46], [-14.29, 7.81, 41.83], [-8.16, 1.94, 41.73], [-12.4, 1.93, 41.68], [-10.58, 3.89, 41.43], [-12.53, 1.91, 38.91], [-14.99, 7.83, 38.65], [-10.67, 7.83, 38.64], [-8.82, 2.0, 38.38], [-10.8, 7.78, 35.93], [-13.26, 1.95, 35.66], [-8.94, 1.96, 35.66], [-15.71, 3.96, 35.39], [-9.07, 1.91, 32.94], [-11.53, 7.83, 32.67], [-15.84, 7.83, 32.67], [-13.98, 2.0, 32.4], [-15.97, 7.84, 30.02], [-9.86, 1.95, 29.62], [-14.16, 1.94, 29.77], [-12.36, 3.94, 29.45], [-14.53, 1.94, 27.19], [-16.78, 4.0, 27.29], [-12.79, 3.89, 26.81], [-10.88, 2.03, 26.39], [-7.42, 1.93, 44.98], [-1.33, 7.81, 45.11], [-5.7, 7.81, 44.48], [-3.8, 1.93, 44.46], [-5.67, 7.81, 41.83], [-16.79, 1.94, 41.73], [-3.77, 1.93, 41.68], [-1.95, 3.89, 41.43], [-3.91, 1.91, 38.91], [-6.36, 7.83, 38.65], [-2.05, 7.83, 38.64], [-0.19, 2.0, 38.38], [-2.17, 7.78, 35.93], [-4.63, 1.95, 35.66], [-0.32, 1.96, 35.66], [-7.09, 3.96, 35.39], [-0.44, 1.91, 32.94], [-2.9, 7.83, 32.67], [-7.21, 7.83, 32.67], [-5.36, 2.0, 32.4], [-7.31, 7.84, 29.88], [-1.19, 1.9, 29.74], [-5.49, 1.96, 29.59], [-3.65, 3.94, 29.38], [-5.53, 2.04, 26.79], [-8.31, 3.96, 26.89], [-3.52, 3.87, 26.7], [-1.73, 1.91, 26.53]], "largest_force_eV_per_A": 0.057}, "notes_on_the_results": {"warnings": ["In the slab of RbTmS₂, the elements' potentials have shifted from the bulk's by amounts that differ by 0.37 eV, and their mean places its edges.", "The joined cell has rearranged, moving an atom of O in Ba₃V₂O₈ by 1.4 Å, and another search could end elsewhere."]}, "run_times": ["structure search with the learned potential PET-MAD and D3 (268 atoms): 572 s on 16 vCPUs (AMD EPYC).", "r²SCAN+rVV10 potentials and edges of a bulk crystal in our DFT code, 2 runs (4 to 13 atoms): 6 s each on 16 vCPUs (AMD EPYC).", "HSE06 band edges of a bulk crystal in our DFT code (13 atoms): 21 s on 16 vCPUs (AMD EPYC).", "HSE06 band edges of a bulk crystal in our DFT code (4 atoms): 45 s on 16 vCPUs (AMD EPYC).", "r²SCAN+rVV10 relaxation of a slab in our DFT code, 3 runs (112 to 268 atoms): 218 to 3,161 s each on 16 vCPUs (Intel Xeon).", "r²SCAN+rVV10 single point of a slab in our DFT code (268 atoms): 396 s on 60 vCPUs (Intel Xeon).", "r²SCAN+rVV10 single point of a slab in our DFT code, 2 runs (112 to 156 atoms): 127 to 204 s each on 16 vCPUs (Intel Xeon)."]}